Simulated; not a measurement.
{"series": "Wet etching by H₂O₂ with HF, as an oxidant, with 3 further water molecules: Si–H, with F or GeH₃ on the centre", "what_changes": "the number of GeH₃ groups on the centre", "about": "These values are gathered from the members' own records, and the series may have further members that aren't given here. A pair of members is compared in the methods that have both. The methods disagree on it if two put it in opposite orders, each by more than any stated margin, and it's otherwise too close to tell if one is within that margin. Signs are counted likewise. A percentage is null where the mean size is within the margin. Agreement between methods doesn't show that they're right.", "quantities": [{"quantity": "the free-energy barrier at 25 °C, in kJ/mol, as the largest rise from the separate reactants, their complex or an intermediate", "methods_and_checks": ["Each cluster is a free molecule, whose name gives the bond that breaks after a dash, or as atoms 1 and 2 of its SMILES, and one step's rate isn't a film's etch rate. The functionals' values are def2-TZVPD single points by PySCF 2.15.1, in SMD water unless another continuum is named, on B3LYP-D4's structures, which a learned potential proposed, and with B3LYP-D4's vibrations. Any CCSD(T) is Psi4 1.11's DLPNO, with MP2's correction to the basis limit and ωB97M-V's solvation. The separate reactants are the cluster alone, and the etchant with its waters, each at 1 mol/L but for water, which is pure. Every method's barrier is along the path whose top is the lowest found by ωB97M-V, though it may start from a minimum beside that path, and every method's highest free energy is on that same path, which needn't be the lowest by the other methods. These calculations missed their check against measurements. ωB97M-V's barriers are 13 kJ/mol (17%) off on average for molecules in water, and order 49 of 53 clearly different pairs rightly, but its differences are about as far off as the measured ones are large. Against films' etch rates it's 27 kJ/mol (30%) off for Si, Ge and their compounds, and 44 (54%) too low for metals' oxides. It orders only 24 of 35 clear pairs of films rightly, and wrongly makes nitride faster than silica in dilute HF, and Ge slower than Si in H₂O₂.", "In our oxidations by peroxides, ωB97M-V is on average 14 kJ/mol (about 12% of the barrier) above CCSD(T) at 100 highest saddles whose O–O is over 1.7 Å, by up to 49, but on average level with it at 292 shorter ones. So a barrier with a long O–O is probably too high, and its choice between two mechanisms with unlike O–O lengths is unreliable.", "The products' complex is the lowest oxidised form that was found, which may lie further steps beyond the last saddle.", "The etchant's parts start together, and the cost of bringing them together from a dilute bath is left out."], "members": [{"member": "SiF₃–H", "note": "Oxidation in several steps. Its zero leaves out the coming together of HF and H₂O₂ from a dilute bath, whose free energy is +10 kJ/mol by ωB97M-V at 1 mol/L, from three waters round each.", "ωB97M-V": 80.2, "PBE0-D3(BJ)": 62.8, "r²SCAN-D4": 33.2, "LC-ωPBE-D3(BJ)": 96.5, "CCSD(T)": 81.5, "ωB97M-V in C-PCM": 85.3}, {"member": "Si(GeH₃)₃–H", "note": "Oxidation in one step. Its zero leaves out the coming together of HF and H₂O₂ from a dilute bath, whose free energy is +10 kJ/mol by ωB97M-V at 1 mol/L, from three waters round each.", "ωB97M-V": 145.1, "PBE0-D3(BJ)": 131.7, "r²SCAN-D4": 103.0, "LC-ωPBE-D3(BJ)": 164.6, "ωB97M-V in C-PCM": 149.1}], "agreement": {"margin": 4.0, "all methods": {"on_each_member's_sign": {"agree": 2, "disagree": 0}, "on_each_pair's_order": {"agree": 1, "disagree": 0}}, "PBE0-D3(BJ) against ωB97M-V": {"on_each_member's_sign": {"agree": 2, "disagree": 0}, "on_each_pair's_order": {"agree": 1, "disagree": 0}, "mean_difference": -15.4, "mean_absolute_difference_as_percent_of_the_mean_size": 13.7, "mean_absolute_difference_in_changes_between_members_as_percent_of_their_mean_size": 6.2}, "r²SCAN-D4 against ωB97M-V": {"on_each_member's_sign": {"agree": 2, "disagree": 0}, "on_each_pair's_order": {"agree": 1, "disagree": 0}, "mean_difference": -44.5, "mean_absolute_difference_as_percent_of_the_mean_size": 39.5, "mean_absolute_difference_in_changes_between_members_as_percent_of_their_mean_size": 7.6}, "LC-ωPBE-D3(BJ) against ωB97M-V": {"on_each_member's_sign": {"agree": 2, "disagree": 0}, "on_each_pair's_order": {"agree": 1, "disagree": 0}, "mean_difference": 17.9, "mean_absolute_difference_as_percent_of_the_mean_size": 15.9, "mean_absolute_difference_in_changes_between_members_as_percent_of_their_mean_size": 4.9}, "ωB97M-V in C-PCM against ωB97M-V": {"on_each_member's_sign": {"agree": 2, "disagree": 0}, "on_each_pair's_order": {"agree": 1, "disagree": 0}, "mean_difference": 4.55, "mean_absolute_difference_as_percent_of_the_mean_size": 4.0, "mean_absolute_difference_in_changes_between_members_as_percent_of_their_mean_size": 1.7}}}, {"quantity": "the path's highest free energy above the separate reactants at 25 °C, in kJ/mol", "methods_and_checks": ["Each cluster is a free molecule, whose name gives the bond that breaks after a dash, or as atoms 1 and 2 of its SMILES, and one step's rate isn't a film's etch rate. The functionals' values are def2-TZVPD single points by PySCF 2.15.1, in SMD water unless another continuum is named, on B3LYP-D4's structures, which a learned potential proposed, and with B3LYP-D4's vibrations. Any CCSD(T) is Psi4 1.11's DLPNO, with MP2's correction to the basis limit and ωB97M-V's solvation. The separate reactants are the cluster alone, and the etchant with its waters, each at 1 mol/L but for water, which is pure. Every method's barrier is along the path whose top is the lowest found by ωB97M-V, though it may start from a minimum beside that path, and every method's highest free energy is on that same path, which needn't be the lowest by the other methods. These calculations missed their check against measurements. ωB97M-V's barriers are 13 kJ/mol (17%) off on average for molecules in water, and order 49 of 53 clearly different pairs rightly, but its differences are about as far off as the measured ones are large. Against films' etch rates it's 27 kJ/mol (30%) off for Si, Ge and their compounds, and 44 (54%) too low for metals' oxides. It orders only 24 of 35 clear pairs of films rightly, and wrongly makes nitride faster than silica in dilute HF, and Ge slower than Si in H₂O₂.", "In our oxidations by peroxides, ωB97M-V is on average 14 kJ/mol (about 12% of the barrier) above CCSD(T) at 100 highest saddles whose O–O is over 1.7 Å, by up to 49, but on average level with it at 292 shorter ones. So a barrier with a long O–O is probably too high, and its choice between two mechanisms with unlike O–O lengths is unreliable.", "The products' complex is the lowest oxidised form that was found, which may lie further steps beyond the last saddle.", "The etchant's parts start together, and the cost of bringing them together from a dilute bath is left out."], "members": [{"member": "SiF₃–H", "ωB97M-V": 80.2, "PBE0-D3(BJ)": 62.8, "r²SCAN-D4": 31.8, "LC-ωPBE-D3(BJ)": 96.5, "CCSD(T)": 81.5, "ωB97M-V in C-PCM": 85.3}, {"member": "Si(GeH₃)₃–H", "ωB97M-V": 145.1, "PBE0-D3(BJ)": 131.7, "r²SCAN-D4": 103.0, "LC-ωPBE-D3(BJ)": 164.6, "ωB97M-V in C-PCM": 149.1}], "agreement": {"margin": 4.0, "all methods": {"on_each_member's_sign": {"agree": 2, "disagree": 0}, "on_each_pair's_order": {"agree": 1, "disagree": 0}}, "PBE0-D3(BJ) against ωB97M-V": {"on_each_member's_sign": {"agree": 2, "disagree": 0}, "on_each_pair's_order": {"agree": 1, "disagree": 0}, "mean_difference": -15.4, "mean_absolute_difference_as_percent_of_the_mean_size": 13.7, "mean_absolute_difference_in_changes_between_members_as_percent_of_their_mean_size": 6.2}, "r²SCAN-D4 against ωB97M-V": {"on_each_member's_sign": {"agree": 2, "disagree": 0}, "on_each_pair's_order": {"agree": 1, "disagree": 0}, "mean_difference": -45.2, "mean_absolute_difference_as_percent_of_the_mean_size": 40.2, "mean_absolute_difference_in_changes_between_members_as_percent_of_their_mean_size": 9.7}, "LC-ωPBE-D3(BJ) against ωB97M-V": {"on_each_member's_sign": {"agree": 2, "disagree": 0}, "on_each_pair's_order": {"agree": 1, "disagree": 0}, "mean_difference": 17.9, "mean_absolute_difference_as_percent_of_the_mean_size": 15.9, "mean_absolute_difference_in_changes_between_members_as_percent_of_their_mean_size": 4.9}, "ωB97M-V in C-PCM against ωB97M-V": {"on_each_member's_sign": {"agree": 2, "disagree": 0}, "on_each_pair's_order": {"agree": 1, "disagree": 0}, "mean_difference": 4.55, "mean_absolute_difference_as_percent_of_the_mean_size": 4.0, "mean_absolute_difference_in_changes_between_members_as_percent_of_their_mean_size": 1.7}}}]}